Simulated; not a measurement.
{"series": "Pairs of Zr on a site of Y with a defect on a site of Y in bixbyite Y2O3, at the charge +1", "what_changes": "the partner", "about": "These values are gathered from the members' own records, and the series may have further members that aren't given here. A pair of members is compared in the methods that have both. The methods disagree on it if two put it in opposite orders, each by more than any stated margin, and it's otherwise too close to tell if one is within that margin. Signs are counted likewise. A percentage is null where the mean size is within the margin. Agreement between methods doesn't show that they're right.", "quantities": [{"quantity": "the relaxation volume with the Fermi level tied to the conduction band's edge, in Å³", "methods_and_checks": ["Plane-wave PAW DFT, from supercells' stresses, with each method on its own lattice. Against measurements, and as a share of their mean size, HSE06 missed the volumes of 12 dopants in Si, Ge, GaAs and diamond by 20% on average, the pressure shifts of 16 levels in Si, Ge, GaAs and InP by 19%, and the traceless dipoles of 6 defects in Si and diamond by 26%, with every clear sign right. Most of those levels' shifts are largely the band's own. No other host was checked, and so no oxide or nitride."], "members": [{"member": "Al on a site of Y", "HSE06": -10.8, "DD-r²SCAN": -11.2, "r²SCAN": -11.3}, {"member": "Ca on a site of Y", "HSE06": 0.8, "DD-r²SCAN": 0.7, "HSEsol": 0.3}], "agreement": {"margin": 0.7, "all methods": {"on_each_member's_sign": {"agree": 1, "disagree": 0, "too_close_to_tell": 1}, "on_each_pair's_order": {"agree": 1, "disagree": 0}}, "DD-r²SCAN against HSE06": {"on_each_member's_sign": {"agree": 1, "disagree": 0, "too_close_to_tell": 1}, "on_each_pair's_order": {"agree": 1, "disagree": 0}, "mean_difference": -0.25, "mean_absolute_difference_as_percent_of_the_mean_size": 4.3, "mean_absolute_difference_in_changes_between_members_as_percent_of_their_mean_size": 2.6}}}]}